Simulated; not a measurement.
{"formula": "PbB12H12", "space_group": "P31c", "property": "effective masses", "method": {"name": "r²SCAN without spin–orbit coupling or phonons, as the bare bands' conductivity masses, averaged over each edge's carriers at 300 K", "program": "The DFT code and BoltzTraP2 26.3.1"}, "notes": ["A carrier's mass is the harmonic mean over directions.", "The distance to the next band is the least at one k-point, among the states within 0.1 eV of the edge.", "Spin–orbit coupling on its heavy atoms can change the masses markedly.", "Coordinates of k are in the reciprocal axes of the conventional cell.", "The remaining notes are on the crystal's structure and ground state.", "The gap in r²SCAN is typically 20 to 30% too narrow, by our tests.", "With spin–orbit coupling a gap in r²SCAN is usually too narrow, so it needn't be nearer the real one than the gap without."], "caution": "Some of these results are doubtful; see the notes after them.", "structure": {"cell": {"a": 7.058, "c": 11.474}, "sites": [["Pb", "2b", "1/3", "2/3", -0.0087], ["B", "6c", 0.0721, 0.4754, 0.3353], ["B", "6c", 0.1402, 0.7367, 0.3915], ["B", "6c", 0.1719, 0.5468, 0.4796], ["B", "6c", 0.2144, 0.7103, 0.2468], ["H", "6c", 0.005, 0.7862, 0.4124], ["H", "6c", 0.0614, 0.4617, 0.5639], ["H", "6c", 0.1128, 0.452, 0.812], ["H", "6c", 0.1294, 0.7427, 0.1644]], "relaxed_in": "r²SCAN", "starting_structure": "a guess, made by putting other elements into another crystal's structure, and relaxing or resizing it with learned potentials"}, "values": {"electron_mass_mₑ": 1.4, "electron_masses_by_direction_mₑ": {"in the ab plane": 1.4, "along c": 1.2}, "electron_density_of_states_mass_mₑ": 2.0, "effective_density_of_conduction_states_at_300_K_per_cm3": 7.2e+19, "conduction_bottom_at": "near k = (0.33, 0.33, 0.08)", "distance_to_the_next_conduction_band_eV": 0.21, "hole_mass_mₑ": 4.0, "hole_masses_by_direction_mₑ": {"in the ab plane": 6.8, "along c": 2.2}, "hole_density_of_states_mass_mₑ": 3.9, "effective_density_of_valence_states_at_300_K_per_cm3": 1.9e+20, "valence_top_at": "Γ", "distance_to_the_next_valence_band_eV": 0.0}, "ground_state": {"method": "r²SCAN", "program": "dft", "energy_above_hull_meV_per_atom": 0, "magnetic_order": "none"}, "notes_on_the_results": {"on_the_method": {"known_error": "We have no test on bands as narrow as its holes', whose masses depend strongly on the functional, and whose real carriers often hop as small polarons."}}, "run_times": {"this_property": ["r²SCAN single point with band energies, 5 runs (50 atoms, 32 k-points): from 10 s (bands at 24 k-points) to 86 s (bands at 320 k-points) on 16 vCPUs, summing to 4.1 min.", "BoltzTraP2, band interpolation and Boltzmann transport (50 atoms, 14 bands, 217 irreducible k-points): 5 s on 4 vCPUs (Intel Xeon).", "Together these used 66 vCPU-minutes."]}}